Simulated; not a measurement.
{"material": "Pnma Ca₂GeO₄(010) on P4/nmm SrTiN₂(001)", "family": "junctions of semiconductors and insulators", "design": {"substrate": "SrTiN2", "film": "Ca2GeO4", "fit": 1}, "method": "One abrupt interface between two stoichiometric slabs in vacuum, at 0 K, with the film strained to the substrate. Indices are on the axes of each space group's standard setting. Each crystal was relaxed beforehand in r²SCAN+rVV10 in VASP. The learned potential PET-MAD ranked its faces and endings, and with D3 chose the arrangement, and but for magnetic metals and some other magnets set the film's thinning and inner displacements and each slab's far face, which DFT holds as they are. r²SCAN+rVV10 in our DFT code (PAW, 480 eV, dipole correction) relaxed up to 6 Å on each side of the interface, and the same atoms of each slab alone, for up to three pairs of endings. The values are those of the pair with the highest work of separation less the cost of its two cuts, which is the potential's less what the bare slabs gain in DFT. Band edges are those of the unstrained bulk crystals in HSE06, plus any spin–orbit shift from r²SCAN in VASP, lined up by the atoms' potentials in each slab's middle, and followed to the interface along any field there.", "check_against_measurements": {"summary": "The valence offsets were compared with published measurements on 103 pairs, whatever face was measured, and the conduction offsets on 40, many of them derived from measured gaps. They were 0.91 and 0.93 eV off (root mean square). Half of the valence offsets were within 0.38 eV, but 19 missed by over 1 eV, and the worst by 3.9 eV. Sorted afterwards, those with a face that is said to be made neutral by a partly filled plane, or with a warning of a field, did no better than predicting no change, and those with a gap of over 6 eV were about 1.2 eV off. The work and the dipole are unchecked. About a fifth of the library was added after this comparison: most of its magnets, ordered alloys and semimetals, every crystal of over 24 atoms, and those with Pr, Nd or a noble gas.", "properties": {"valence offset": {"bar": "missed, with a mean error in a change of 0.92 eV, against a bar of 0.35 and 1.76 for predicting no change", "least_change_taken_as_resolved": "0.95 eV"}, "conduction offset": {"bar": "missed, with a mean error in a change of 0.70 eV, against a bar of 0.35 and 1.42 for predicting no change", "least_change_taken_as_resolved": "0.95 eV"}}}, "warnings": ["Only those faces of Ca₂GeO₄ that have small cells were tried, so it may have one of lower energy.", "Nothing tests how far the two crystals would react in time, or whether this interface could be grown. Other faces, endings or oxygen contents can give very different values."], "caution": "Some of these results are doubtful; see the notes after them.", "substrate": {"formula": "SrTiN2", "space_group": "P4/nmm", "lattice_lengths_A": [3.877, 3.877, 7.692], "face": "(001)", "cells_in_the_ending": 1, "outer_planes_before_relaxing": "SrN, Ti at 1.9 Å, N₂ at 2.6 Å", "on_the_relaxed_bare_face": "each element's outermost atom lies at a depth of 0.0 Å for Sr, 0.1 Å for N and 1.9 Å for Ti", "hse06_gap_eV": 1.92, "r2scan_rvv10_gap_without_spin_orbit_coupling_eV": 1.15, "spin_orbit_coupling_included": true, "bare_ionisation_energy_eV": 3.2, "bare_electron_affinity_eV": 1.29}, "film": {"formula": "Ca2GeO4", "space_group": "Pnma", "lattice_lengths_A": [11.354, 6.769, 5.237], "face": "(010)", "cells_in_the_ending": 1, "outer_planes_before_relaxing": "CaO₂, Ca₂Ge₂O₄ at 1.7 Å (the cut goes through a plane of Ca₂O₄, and leaves it partly filled, with CaO₂)", "on_the_relaxed_bare_face": "each element's outermost atom lies at a depth of 0.0 Å for O, 0.0 Å for Ca and 1.4 Å for Ge", "note": "The lattice lengths are the unstrained crystal's, and the bare levels the strained film's.", "hse06_gap_eV": 5.45, "r2scan_rvv10_gap_without_spin_orbit_coupling_eV": 4.23, "spin_orbit_coupling_included": true, "bare_ionisation_energy_eV": 6.71, "bare_electron_affinity_eV": 1.26}, "fit": "1 cell of Ca₂GeO₄(010) on 4 of SrTiN₂(001), with [001] along [110], in 60.1 Å² and 180 atoms; the film is strained by +4.7% and −3.4% in the plane and −0.4% along its normal", "values": {"valence_offset_eV": -3.8, "conduction_offset_eV": -0.27, "work_of_separation_J_per_m2": 0.89, "shortest_distance_across_A": 2.22, "interface_dipole_eV": -0.29, "alignment": "staggered (type II), with the lower conduction edge in Ca₂GeO₄ and the higher valence edge in SrTiN₂"}, "standard_errors": {}, "definitions": {"valence_offset_eV": "The film's valence edge less the substrate's.", "conduction_offset_eV": "The film's conduction edge less the substrate's.", "work_of_separation_J_per_m2": "The energy to part the interface into two relaxed slabs, with the film still strained.", "shortest_distance_across_A": "The shortest distance between an atom of the substrate and one of the film.", "interface_dipole_eV": "How far joining raises the film's levels against the substrate's, from where a common vacuum level puts them."}, "search": ["the learned potential PET-MAD, with D3's dispersion, relaxed 32 placings, and has a work of separation of 1.04 J/m² for this one", "SrTiN₂ ends, before relaxing and in one cell of its face, in SrN, Ti at 1.9 Å, N₂ at 2.6 Å", "Ca₂GeO₄ ends, before relaxing and in one cell of its face, in CaO₂, Ca₂Ge₂O₄ at 1.7 Å (the cut goes through a plane of Ca₂O₄, and leaves it partly filled, with CaO₂)"], "other_endings": [], "bonding": "shortest distance across 2.22 Å (Ca–N, the film's atom first); contacts within 1.17 times their covalent radii and 0.7 Å of both atoms' shortest: Ca–N 1.7 per nm² at 2.22 Å, O–Sr 3.3 per nm² at 2.46–2.56 Å", "structure": {"cell_A": [[3.877, 3.877, 0.0], [-7.754, 7.754, 0.0], [0.0, 0.0, 56.0]], "symbols": "Sr N Ti N N Ti N Sr Sr N Ti N N Ti N Sr Sr N Ti N N Ti N Sr Sr N Ti N N Ti N Sr Sr N Ti N N Ti N Sr Sr N Ti N N Ti N Sr Sr N Ti N N Ti N Sr Sr N Ti N N Ti N Sr Sr N Ti N N Ti N Sr Sr N Ti N N Ti N Sr Sr N Ti N N Ti N Sr Sr N Ti N N Ti N Sr Ca O O Ca Ca Ge Ge O O O O O O Ca Ca O O Ca Ca Ge Ge O O O O O O Ca Ca O O Ca Ca Ge Ge O O O O O O Ca Ca O O Ca Ca Ge Ge O O O O O O Ca Ca O O Ca Ca Ge Ge O O O O O O Ca Ca O O Ca Ca Ge Ge O O O O O O Ca", "substrate_atoms": 96, "positions_from_the_learned_potential_A": [[-3.87, 5.82, 6.88], [-1.93, 3.88, 7.04], [-1.94, 3.88, 8.85], [-0.0, 7.76, 9.51], [-1.94, 5.82, 9.51], [-3.88, 5.82, 10.17], [-3.88, 5.82, 12.0], [-1.94, 3.88, 12.1], [-3.88, 5.82, 14.59], [-1.94, 3.88, 14.7], [-1.94, 3.88, 16.53], [-3.88, 3.88, 17.19], [-1.94, 5.82, 17.19], [-3.88, 5.82, 17.86], [-3.88, 5.82, 19.69], [-1.94, 3.88, 19.8], [-3.88, 5.82, 22.29], [-1.94, 3.88, 22.39], [-1.96, 3.87, 24.22], [-3.88, 3.89, 25.07], [-1.94, 5.83, 24.82], [-3.85, 5.89, 25.53], [-3.83, 6.02, 27.35], [-2.01, 3.76, 27.57], [-3.87, 9.7, 6.88], [-1.93, 7.75, 7.04], [-1.94, 7.76, 8.85], [-3.88, 7.76, 9.51], [-1.94, 9.7, 9.51], [-3.88, 9.69, 10.17], [-3.88, 9.69, 12.0], [-1.94, 7.75, 12.1], [-3.88, 9.69, 14.59], [-1.94, 7.75, 14.7], [-1.94, 7.75, 16.53], [-3.88, 7.75, 17.19], [-5.82, 5.82, 17.19], [-3.88, 9.69, 17.86], [-3.88, 9.69, 19.69], [-1.94, 7.75, 19.8], [-3.88, 9.69, 22.29], [-1.94, 7.75, 22.39], [-1.92, 7.77, 24.22], [-3.85, 7.79, 24.79], [-5.78, 5.84, 24.89], [-3.87, 9.7, 25.58], [-3.81, 9.64, 27.39], [-1.68, 7.77, 27.43], [0.01, 1.94, 6.88], [-5.81, 7.75, 7.04], [-5.81, 7.76, 8.85], [3.87, 3.88, 9.51], [1.93, 1.94, 9.51], [-0.0, 1.94, 10.17], [0.0, 1.94, 12.0], [-5.82, 7.75, 12.1], [0.0, 1.94, 14.59], [-5.82, 7.75, 14.7], [-5.82, 7.75, 16.53], [0.0, 0.0, 17.19], [1.94, 1.94, 17.19], [0.0, 1.94, 17.86], [0.0, 1.94, 19.69], [-5.82, 7.75, 19.8], [0.0, 1.94, 22.29], [-5.82, 7.75, 22.39], [-5.81, 7.77, 24.22], [-7.75, 7.75, 24.88], [-5.82, 9.68, 24.93], [-0.04, 1.95, 25.52], [-0.07, 1.99, 27.31], [-5.98, 7.91, 27.44], [0.01, 5.82, 6.88], [1.94, 3.88, 7.04], [1.94, 3.88, 8.85], [-0.0, 3.88, 9.51], [1.93, 5.82, 9.51], [-0.0, 5.82, 10.17], [-0.0, 5.82, 12.0], [1.94, 3.88, 12.1], [-0.0, 5.82, 14.59], [1.94, 3.88, 14.7], [1.94, 3.88, 16.53], [0.0, 3.88, 17.19], [-1.94, 1.94, 17.19], [-0.0, 5.82, 17.86], [-0.0, 5.82, 19.69], [1.94, 3.88, 19.8], [-0.0, 5.82, 22.29], [1.94, 3.88, 22.39], [1.94, 3.86, 24.23], [-0.03, 3.85, 24.75], [1.9, 5.8, 24.82], [-0.0, 5.73, 25.53], [-0.03, 5.62, 27.32], [1.9, 3.86, 27.96], [2.41, 3.82, 49.09], [-3.95, 9.78, 48.71], [0.13, 4.4, 49.12], [-5.59, 8.46, 47.34], [-0.03, 6.48, 47.74], [-2.68, 9.01, 47.7], [-0.24, 3.4, 47.73], [1.4, 2.8, 47.43], [-2.05, 7.38, 47.96], [-5.24, 6.25, 47.53], [-1.38, 2.05, 47.86], [-0.38, 4.58, 46.41], [-3.66, 8.64, 46.22], [-3.38, 6.28, 46.26], [2.12, 4.46, 45.95], [-7.12, 8.09, 45.7], [-3.37, 3.81, 45.79], [-1.41, 4.21, 44.32], [-3.31, 9.93, 44.36], [-0.59, 7.79, 44.4], [0.74, 1.45, 44.33], [-0.96, 2.01, 44.32], [-4.95, 5.62, 44.42], [-1.88, 6.59, 44.38], [1.92, 2.75, 44.35], [-3.39, 3.94, 42.97], [-7.0, 8.1, 42.96], [2.24, 4.39, 42.68], [-3.58, 6.34, 42.68], [-3.76, 8.73, 42.4], [-0.15, 4.57, 42.4], [-5.78, 8.48, 41.0], [0.1, 6.6, 41.0], [-2.66, 8.76, 41.0], [-0.19, 3.48, 41.0], [1.52, 2.95, 40.99], [-2.12, 7.07, 41.0], [-5.23, 6.07, 41.0], [-1.39, 2.2, 41.0], [-0.16, 4.57, 39.59], [-3.76, 8.72, 39.6], [-3.57, 6.33, 39.31], [2.24, 4.4, 39.31], [-7.0, 8.1, 39.03], [-3.39, 3.94, 39.02], [-1.37, 4.19, 37.63], [-3.38, 9.94, 37.63], [-0.62, 7.78, 37.63], [0.79, 1.43, 37.63], [-0.92, 1.97, 37.62], [-5.04, 5.6, 37.63], [-1.92, 6.6, 37.63], [1.99, 2.72, 37.63], [-3.39, 3.94, 36.23], [-7.0, 8.1, 36.22], [2.24, 4.39, 35.94], [-3.58, 6.34, 35.94], [-3.76, 8.73, 35.65], [-0.15, 4.57, 35.66], [-5.82, 8.52, 34.29], [0.09, 6.57, 34.37], [-2.69, 8.74, 34.26], [-0.16, 3.49, 34.25], [1.55, 3.0, 34.16], [-2.13, 7.04, 34.23], [-5.27, 6.05, 34.24], [-1.36, 2.22, 34.2], [-0.2, 4.62, 32.87], [-3.8, 8.67, 32.86], [-3.61, 6.27, 32.67], [2.19, 4.54, 32.4], [-7.07, 8.19, 32.33], [-3.39, 3.82, 32.35], [-1.44, 4.08, 31.08], [-3.42, 10.1, 31.08], [-0.64, 7.67, 30.99], [0.98, 1.44, 30.87], [-0.69, 2.01, 30.63], [-5.21, 5.41, 31.08], [-1.95, 6.5, 30.8], [2.06, 2.83, 30.82], [-3.42, 4.02, 29.64], [-6.02, 7.93, 29.86], [-3.98, 6.46, 29.55]], "relaxed_positions_A": [[-3.87, 5.82, 6.88], [-1.93, 3.88, 7.04], [-1.94, 3.88, 8.85], [-0.0, 7.76, 9.51], [-1.94, 5.82, 9.51], [-3.88, 5.82, 10.17], [-3.88, 5.82, 12.0], [-1.94, 3.88, 12.1], [-3.88, 5.82, 14.59], [-1.94, 3.88, 14.7], [-1.94, 3.88, 16.53], [-3.88, 3.88, 17.19], [-1.94, 5.82, 17.19], [-3.88, 5.82, 17.86], [-3.88, 5.82, 19.69], [-1.94, 3.88, 19.8], [-3.88, 5.82, 22.29], [-1.94, 3.88, 22.39], [-1.96, 3.87, 24.21], [-3.89, 3.89, 25.02], [-1.95, 5.83, 24.85], [-3.86, 5.88, 25.53], [-3.86, 5.98, 27.36], [-2.02, 3.76, 27.53], [-3.87, 9.7, 6.88], [-1.93, 7.75, 7.04], [-1.94, 7.76, 8.85], [-3.88, 7.76, 9.51], [-1.94, 9.7, 9.51], [-3.88, 9.69, 10.17], [-3.88, 9.69, 12.0], [-1.94, 7.75, 12.1], [-3.88, 9.69, 14.59], [-1.94, 7.75, 14.7], [-1.94, 7.75, 16.53], [-3.88, 7.75, 17.19], [-5.82, 5.82, 17.19], [-3.88, 9.69, 17.86], [-3.88, 9.69, 19.69], [-1.94, 7.75, 19.8], [-3.88, 9.69, 22.29], [-1.94, 7.75, 22.39], [-1.93, 7.77, 24.21], [-3.86, 7.78, 24.82], [-5.79, 5.83, 24.9], [-3.88, 9.71, 25.58], [-3.83, 9.66, 27.4], [-1.75, 7.78, 27.34], [0.01, 1.94, 6.88], [-5.81, 7.75, 7.04], [-5.81, 7.76, 8.85], [3.87, 3.88, 9.51], [1.93, 1.94, 9.51], [-0.0, 1.94, 10.17], [0.0, 1.94, 12.0], [-5.82, 7.75, 12.1], [0.0, 1.94, 14.59], [-5.82, 7.75, 14.7], [-5.82, 7.75, 16.53], [0.0, 0.0, 17.19], [1.94, 1.94, 17.19], [0.0, 1.94, 17.86], [0.0, 1.94, 19.69], [-5.82, 7.75, 19.8], [0.0, 1.94, 22.29], [-5.82, 7.75, 22.39], [-5.82, 7.77, 24.21], [-7.75, 7.75, 24.89], [-5.82, 9.69, 24.91], [-0.03, 1.95, 25.53], [-0.06, 1.99, 27.33], [-5.97, 7.91, 27.43], [0.01, 5.82, 6.88], [1.94, 3.88, 7.04], [1.94, 3.88, 8.85], [-0.0, 3.88, 9.51], [1.93, 5.82, 9.51], [-0.0, 5.82, 10.17], [0.0, 5.82, 12.0], [1.94, 3.88, 12.1], [0.0, 5.82, 14.59], [1.94, 3.88, 14.7], [1.94, 3.88, 16.53], [0.0, 3.88, 17.19], [-1.94, 1.94, 17.19], [0.0, 5.82, 17.86], [0.0, 5.82, 19.69], [1.94, 3.88, 19.8], [0.0, 5.82, 22.29], [1.94, 3.88, 22.39], [1.94, 3.87, 24.22], [-0.03, 3.86, 24.78], [1.91, 5.81, 24.84], [-0.0, 5.74, 25.54], [-0.03, 5.65, 27.34], [1.92, 3.87, 27.84], [2.43, 3.81, 49.12], [-3.92, 9.77, 48.74], [0.15, 4.4, 49.15], [-5.56, 8.45, 47.38], [-0.01, 6.47, 47.77], [-2.65, 9.0, 47.74], [-0.22, 3.39, 47.77], [1.42, 2.79, 47.46], [-2.03, 7.37, 47.99], [-5.22, 6.25, 47.56], [-1.36, 2.04, 47.9], [-0.36, 4.58, 46.44], [-3.63, 8.63, 46.25], [-3.36, 6.27, 46.3], [2.15, 4.45, 45.98], [-7.1, 8.08, 45.73], [-3.34, 3.8, 45.82], [-1.39, 4.2, 44.35], [-3.29, 9.92, 44.4], [-0.57, 7.78, 44.43], [0.76, 1.45, 44.37], [-0.94, 2.0, 44.35], [-4.93, 5.62, 44.46], [-1.85, 6.58, 44.41], [1.95, 2.74, 44.39], [-3.37, 3.94, 43.0], [-6.97, 8.09, 43.0], [2.26, 4.38, 42.71], [-3.55, 6.33, 42.72], [-3.74, 8.72, 42.43], [-0.13, 4.56, 42.43], [-5.76, 8.47, 41.03], [0.12, 6.6, 41.03], [-2.64, 8.76, 41.03], [-0.17, 3.48, 41.03], [1.54, 2.94, 41.03], [-2.1, 7.06, 41.03], [-5.21, 6.06, 41.03], [-1.37, 2.19, 41.03], [-0.13, 4.56, 39.63], [-3.74, 8.72, 39.63], [-3.55, 6.32, 39.35], [2.26, 4.39, 39.34], [-6.98, 8.09, 39.06], [-3.37, 3.93, 39.05], [-1.35, 4.18, 37.66], [-3.35, 9.93, 37.66], [-0.59, 7.77, 37.66], [0.81, 1.42, 37.66], [-0.9, 1.96, 37.66], [-5.01, 5.59, 37.66], [-1.9, 6.59, 37.66], [2.01, 2.71, 37.66], [-3.37, 3.94, 36.26], [-6.97, 8.09, 36.26], [2.26, 4.38, 35.97], [-3.55, 6.33, 35.98], [-3.74, 8.72, 35.69], [-0.13, 4.56, 35.69], [-5.79, 8.49, 34.28], [0.12, 6.55, 34.37], [-2.66, 8.72, 34.29], [-0.13, 3.47, 34.29], [1.57, 2.98, 34.24], [-2.11, 7.02, 34.29], [-5.23, 6.03, 34.3], [-1.34, 2.19, 34.27], [-0.18, 4.61, 32.92], [-3.77, 8.66, 32.91], [-3.58, 6.26, 32.68], [2.22, 4.52, 32.42], [-7.05, 8.15, 32.38], [-3.36, 3.81, 32.41], [-1.42, 4.08, 31.1], [-3.41, 10.09, 31.08], [-0.61, 7.66, 31.04], [0.98, 1.41, 30.91], [-0.69, 1.99, 30.72], [-5.18, 5.41, 31.14], [-1.93, 6.49, 30.88], [2.07, 2.79, 30.91], [-3.37, 4.02, 29.7], [-6.04, 7.9, 29.89], [-3.95, 6.4, 29.54]], "largest_force_eV_per_A": 0.046}, "notes_on_the_results": {"warnings": ["Ca₂GeO₄'s bare levels, and so the dipole, are those of its partly filled plane, and may be far from a real surface's. So may the line-up, where the crystals hardly bond."]}, "run_times": ["structure search with the learned potential PET-MAD and D3 (180 atoms): 360 s on 16 vCPUs (AMD EPYC).", "r²SCAN+rVV10 potentials and edges of a bulk crystal in our DFT code, 2 runs (8 to 28 atoms): 8 to 14 s each on 16 vCPUs (AMD EPYC).", "HSE06 band edges of a bulk crystal in our DFT code (8 atoms): 4 s on 16 vCPUs (AMD EPYC).", "HSE06 band edges of a bulk crystal in our DFT code (28 atoms): 22 s on 60 vCPUs (AMD EPYC).", "r²SCAN+rVV10 relaxation of a slab in our DFT code, 3 runs (84 to 180 atoms): 85 to 1,266 s each on 16 vCPUs (AMD EPYC, Intel Xeon).", "r²SCAN+rVV10 single point of a slab in our DFT code, 3 runs (84 to 180 atoms): 77 to 270 s each on 16 vCPUs (AMD EPYC, Intel Xeon)."]}